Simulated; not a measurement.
{"property": "segregation of a dopant, solute or vacancy to a planar fault", "host": "AlN", "host_structure": "wurtzite", "fault": "prismatic stacking fault on (1 1 -2 0), with a shift of 1/2[1 -1 0 1]", "guest": "As on a site of Al, neutral", "series": ["Guests on sites of Al at the prismatic stacking fault on (1 1 -2 0), with a shift of 1/2[1 -1 0 1] in wurtzite AlN"], "definition": "A segregation energy is that of the cell with the guest at a site, less that with it at the reference, 11.8 Å from the fault's middle. A negative one means that the fault binds the guest. The record is for this charge alone, which needn't be the stable one.", "method": "r²SCAN, with plane waves and PAW, in a fixed periodic cell of 480 sites, in which the faults lie 23 Å apart and the guest 14.7 Å from its images. The learned potential PET-MAD, which knows no charge, relaxed 24 starts, with the guest or its neighbours pushed off each site. r²SCAN relaxed every atom, from each ideal site, and from six pushes of the guest or a neighbour, shaken and without symmetry. The plane waves faded out smoothly about a cutoff of 510 eV, with Gaussian smearing of 0.01 eV, and energies are taken to zero width. The k-mesh was 2×2×1, shifted off Γ. The DFT code's search for lower electronic states ran on each final structure, and included magnetic ones. HSE06 and PBEsol repeated the main sites as single points on r²SCAN's structures, at 480 and 480 eV. The structures were scaled by 1.002 for PBEsol, which brings the pure host to that functional's own volume. There is no spin–orbit coupling, and no vibration or temperature. Neighbours are listed out to 2.30 Å, or to 1.22 times the nearest one's distance if that is more. Each site was also relaxed with each of its four neighbours pushed away in turn.", "known_errors": "No segregation energy has been checked against a measurement. Wider or longer cells moved ten guests' energies by 0.003 eV (3%) on average, and at most by 0.019. A search with about three times the starts, and harder shakes, changed one of 32 cases drawn at random by over 0.01 eV: an interstitial H, by 0.08. None of those guests had a lone pair.", "doubts": ["Some of these results are doubtful; see the notes after them."], "segregation_energy_on_the_site_nearest_the_fault's_middle_eV": {"r2SCAN": -1.086, "HSE06": -1.032, "PBEsol": -1.057}, "agreement": "The methods agree on the sign. They span 0.054, or 5% of their mean size.", "sites": [{"height_ang": -0.9, "segregation_energy_eV": {"r2SCAN": -1.086, "HSE06": -1.032, "PBEsol": -1.057}, "r2SCAN": {"without_the_guest": {"neighbours_ang": "1 N at 1.863, 2 N at 1.898, 1 N at 1.947", "bader_charge_e": 2.49}, "neighbours_ang": "1 N at 1.976, 1 N at 2.066, 1 N at 2.076, 1 N at 2.145", "move_off_the_site_ang": 0.37, "bader_charge_e": 1.29, "gap_on_a_mesh_that_misses_the_band_edges_eV": 2.59}}, {"height_ang": -2.42, "segregation_energy_eV": {"r2SCAN": 0.096, "HSE06": 0.08, "PBEsol": 0.076}, "r2SCAN": {"without_the_guest": {"neighbours_ang": "1 N at 1.845, 1 N at 1.879, 2 N at 1.895", "bader_charge_e": 2.5}, "neighbours_ang": "1 N at 1.875, 1 N at 1.924, 1 N at 1.955", "move_off_the_site_ang": 0.04, "bader_charge_e": 1.34, "gap_on_a_mesh_that_misses_the_band_edges_eV": 2.98}}, {"height_ang": -3.98, "segregation_energy_eV": {"r2SCAN": 0.018}, "r2SCAN": {"without_the_guest": {"neighbours_ang": "3 N at 1.889, 1 N at 1.899", "bader_charge_e": 2.5}, "neighbours_ang": "1 N at 1.927, 1 N at 1.934, 1 N at 1.941", "move_off_the_site_ang": 0.03, "bader_charge_e": 1.32, "gap_on_a_mesh_that_misses_the_band_edges_eV": 3.08}}, {"height_ang": -5.53, "segregation_energy_eV": {"r2SCAN": -0.001}, "r2SCAN": {"without_the_guest": {"neighbours_ang": "3 N at 1.888, 1 N at 1.900", "bader_charge_e": 2.5}, "neighbours_ang": "2 N at 1.931, 1 N at 1.935", "move_off_the_site_ang": 0.03, "bader_charge_e": 1.32, "gap_on_a_mesh_that_misses_the_band_edges_eV": 3.12}}, {"height_ang": -10.19, "segregation_energy_eV": {"r2SCAN": -0.001}, "r2SCAN": {"without_the_guest": {"neighbours_ang": "3 N at 1.888, 1 N at 1.900", "bader_charge_e": 2.5}, "neighbours_ang": "3 N at 1.933", "move_off_the_site_ang": 0.03, "bader_charge_e": 1.32, "gap_on_a_mesh_that_misses_the_band_edges_eV": 3.16}}, {"height_ang": 11.75, "role": "the reference", "stands_at_eV": 0.0, "r2SCAN": {"without_the_guest": {"neighbours_ang": "3 N at 1.888, 1 N at 1.900", "bader_charge_e": 2.5}, "neighbours_ang": "3 N at 1.933", "move_off_the_site_ang": 0.03, "bader_charge_e": 1.32, "gap_on_a_mesh_that_misses_the_band_edges_eV": 3.15}}], "relaxation_volume_at_the_reference_from_the_cell's_pressure_r2SCAN_ang3": 7.1, "clean_fault_r2SCAN": {"energy_mJ_per_m2": 1136, "expansion_along_the_normal_ang": 0.19, "volume_for_each_site_ang3": 10.49}, "perfect_crystal_r2SCAN": {"space_group": "P6_3mc (186)", "unstrained_cell_to_which_the_indices_refer": {"a_ang": 3.107, "b_ang": 3.107, "c_ang": 4.979, "alpha": 90.0, "beta": 90.0, "gamma": 120.0}, "bulk_modulus_at_fixed_shape_and_sites_GPa": 211, "unstrained_gap_eV": 4.91}, "structures_r2SCAN": {"about": "The atoms are those nearest the guest, in Å from it, with z along the fault's normal.", "cell_ang": [[9.958, -10.763, 0.0], [9.958, 10.763, 0.0], [-2.489, 0.0, 23.493]], "at_a_height_of_-0.9_ang": ["As 0.000 0.000 0.000", "N -1.951 -0.284 -0.138", "N 0.536 -1.989 -0.154", "N 0.600 0.599 -1.895", "N 0.657 -0.475 1.986", "Al -0.028 -2.145 1.709", "Al -0.014 2.358 -1.715", "N 3.034 -0.223 -0.114", "Al 2.468 0.599 -1.699", "Al -2.527 -0.365 1.700", "Al 2.495 -0.380 1.743", "Al -2.517 0.586 -1.692", "Al 2.467 -2.054 -0.147", "N 0.581 3.208 -0.178", "Al -2.517 -2.149 -0.134", "Al -0.041 -0.346 -3.314", "Al -0.023 0.557 3.294", "N -1.924 -2.209 1.664", "Al -0.036 -2.963 -1.669", "N -1.913 2.361 -1.678"], "at_the_reference": ["As 0.000 0.000 0.000", "N 0.727 -1.790 0.000", "N 0.728 0.893 1.552", "N 0.728 0.893 -1.552", "N -2.681 0.001 0.000", "Al 0.024 2.693 -1.551", "Al 0.024 2.693 1.551", "Al 0.024 -2.687 -1.561", "Al 0.024 -2.687 1.561", "Al 0.024 -0.007 -3.111", "Al 0.024 -0.007 3.111", "N 3.176 0.000 0.000", "Al 2.624 -1.795 0.000", "Al 2.624 0.897 1.556", "Al 2.624 0.897 -1.556", "Al -2.609 -1.820 0.000", "Al -2.610 0.909 1.578", "Al -2.610 0.909 -1.578"]}, "notes_on_the_results": {"doubts": ["The guest or a neighbour lies off its site at the reference, and that form feels its images."]}, "run_times": ["r²SCAN relaxation of the perfect crystal, in the DFT code (4 atoms): 10 s on 8 vCPUs (AMD EPYC).", "a search of a boundary's structures on the learned potential PET-MAD (60 atoms): 63 s on 16 vCPUs (AMD EPYC).", "r²SCAN relaxation of a fault, with single points of it and of the perfect crystal, in the DFT code (60 atoms): 410 s on 16 vCPUs (AMD EPYC).", "a search of a guest's sites and forms on the learned potential PET-MAD (480 atoms): 262 s on 32 vCPUs (AMD EPYC).", "r²SCAN runs of the wide cell without a guest, in the DFT code, 2 runs (480 atoms): 8 to 32 s each on one H100.", "r²SCAN relaxation and single point of a guest at one site, in the DFT code, 66 runs (480 atoms): 31 to 76 s each on one H100.", "HSE06 single points on r²SCAN's structures, in the DFT code (480 atoms): 185 s on one H100.", "PBEsol search for the perfect crystal's volume, in the DFT code (4 atoms): 4 s on 8 vCPUs (AMD EPYC).", "PBEsol single points on r²SCAN's structures, in the DFT code, 3 runs (480 atoms): 15 to 19 s each on one H100."]}